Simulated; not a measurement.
{"material": "P4₂/mnm MoO₂(100) on I-4 ZnIn₂Se₄(100)", "family": "metals on semiconductors and insulators", "design": {"substrate": "ZnIn2Se4", "film": "MoO2 P4_2/mnm", "fit": 1}, "method": "One abrupt interface between two stoichiometric slabs in vacuum, at 0 K, with the film strained to the substrate. Indices are on the axes of each space group's standard setting. Each crystal was relaxed beforehand in r²SCAN+rVV10 in VASP. The learned potential PET-MAD ranked its faces and endings, and with D3 chose the arrangement, and but for magnetic metals and some other magnets set the film's thinning and inner displacements and each slab's far face, which DFT holds as they are. r²SCAN+rVV10 in our DFT code (PAW, 480 eV, dipole correction) relaxed up to 6 Å on each side of the interface, and the same atoms of each slab alone, for up to three pairs of endings. The values are those of the pair with the highest work of separation less the cost of its two cuts, which is the potential's less what the bare slabs gain in DFT. Band edges are those of the unstrained bulk crystals in HSE06, plus any spin–orbit shift from r²SCAN in VASP, lined up by the atoms' potentials in each slab's middle, and followed to the interface along any field there.", "check_against_measurements": {"summary": "The barriers were compared with published measurements on 249 pairs, whatever face was measured and with a pair's two barriers related by its measured gap, and were 0.45 eV off for electrons and 0.53 for holes (root mean square), with the largest misses on wide gaps. Their differences between two substrates under one metal beat predicting none, though for electrons only narrowly without the gaps of over 5 eV, but those between two metals on one substrate didn't: they were 0.44 eV off against 0.38, though 70% of those measured at 0.2 eV or more had the right sign. The works were compared with those of 62 pairs, mostly from liquid drops on ceramics or glass and then raised by 28% (the median by which the solid metals' calculated surface energies exceed their liquids' measured surface tensions), and were 0.76 J/m² too high on average, most of all on nitrides, SiC and diamond, and their differences were worse than predicting none (1.04 against 0.54 J/m²). The dipole is unchecked. Where two metals' barriers were calculated to differ by 0.65 eV or more, the measured difference was typically a third of that, so a ranking of metals is the calculation's, and may not hold in real contacts. The 25 electron barriers that were calculated at 0.6 eV or less, with 1.5 eV or more for holes, were 0.5 eV too low on average. About a fifth of the library was added after this comparison: most of its magnets, ordered alloys and semimetals, every crystal of over 24 atoms, and those with Pr, Nd or a noble gas. Eleven electron barriers with those metals, seven of them Cr's, were then 0.77 eV off, or 0.43 without Cr on BN, which was 2.2 eV too low. Three more were stopped unfinished.", "properties": {"electron barrier": {"bar": "missed, with an error in a change of substrate of 0.63 eV, against a bar of 0.40 and 1.31 for predicting no change", "least_change_taken_as_resolved": "0.65 eV"}, "hole barrier": {"bar": "missed, with an error in a change of substrate of 0.80 eV, against a bar of 0.40 and 1.71 for predicting no change", "least_change_taken_as_resolved": "0.8 eV"}}, "failed": {"a barrier's change between two metals on one substrate": "an error of 0.44 eV, against a bar of 0.40 and 0.38 for predicting no change", "work of separation": "an error in a change of 1.04 J/m², against a bar of 0.45 and 0.54 for predicting no change"}}, "known_limit": "Against measurements of liquid metals on crystals with a gap, this method's works of separation did worse than predicting no change. They are those of ideal, clean faces, and can be many times the measured ones, above all on diamond, SiC and nitrides. Our DFT code often warns that a k-mesh, which is shifted off Γ, lacks the crystal's symmetry. For 107 bulk crystals with that warning, the HSE06 gaps were within 0.1 eV of VASP's. Its effect on the slabs is untested.", "warnings": ["MoO₂ is taken to have no magnetic order, and so has no spin here, whether or not r²SCAN would give it a moment.", "Nothing tests how far the two crystals would react in time, or whether this interface could be grown. Other faces, endings or oxygen contents can give very different values."], "caution": "Some of these results are doubtful; see the notes after them.", "substrate": {"formula": "ZnIn2Se4", "space_group": "I-4", "lattice_lengths_A": [5.704, 5.704, 11.548], "face": "(100)", "cells_in_the_ending": 1, "outer_planes_before_relaxing": "Se₂, ZnIn₂ at 1.6 Å, Se₃ at 3.0 Å (the cut goes through a plane of Se₃, and leaves it partly filled, with Se₂)", "on_the_relaxed_bare_face": "each element's outermost atom lies at a depth of 0.0 Å for Se, 1.3 Å for In and 2.0 Å for Zn", "hse06_gap_eV": 1.82, "r2scan_rvv10_gap_without_spin_orbit_coupling_eV": 1.47, "spin_orbit_coupling_included": true, "bare_ionisation_energy_eV": 6.76, "bare_electron_affinity_eV": 4.95}, "film": {"formula": "MoO2", "space_group": "P4_2/mnm", "lattice_lengths_A": [4.912, 4.912, 2.706], "face": "(100)", "cells_in_the_ending": 1, "outer_planes_before_relaxing": "O, Mo at 1.1 Å, O at 2.1 Å, O at 2.5 Å", "on_the_relaxed_bare_face": "each element's outermost atom lies at a depth of 0.0 Å for O and 1.4 Å for Mo", "note": "The lattice lengths are the unstrained crystal's, and the bare levels the strained film's.", "bare_work_function_eV": 6.4}, "fit": "5 cells of MoO₂(100) on 1 of ZnIn₂Se₄(100), with [01-1] along [010], in 65.9 Å² and 131 atoms; the film is strained by +4.2% and −4.8% in the plane and −0.6% along its normal", "values": {"electron_barrier_eV": 0.85, "hole_barrier_eV": 0.96, "work_of_separation_J_per_m2": 0.76, "shortest_distance_across_A": 2.1, "interface_dipole_eV": 0.6}, "standard_errors": {}, "definitions": {"electron_barrier_eV": "The substrate's conduction edge less the Fermi level.", "hole_barrier_eV": "The Fermi level less the substrate's valence edge.", "work_of_separation_J_per_m2": "The energy to part the interface into two relaxed slabs, with the film still strained.", "shortest_distance_across_A": "The shortest distance between an atom of the substrate and one of the film.", "interface_dipole_eV": "How far joining raises the film's levels against the substrate's, from where a common vacuum level puts them."}, "search": ["the learned potential PET-MAD, with D3's dispersion, relaxed 32 placings, and has a work of separation of 0.49 J/m² for this one", "ZnIn₂Se₄ ends, before relaxing and in one cell of its face, in Se₂, ZnIn₂ at 1.6 Å, Se₃ at 3.0 Å (the cut goes through a plane of Se₃, and leaves it partly filled, with Se₂)", "MoO₂ ends, before relaxing and in one cell of its face, in O, Mo at 1.1 Å, O at 2.1 Å, O at 2.5 Å"], "other_endings": [], "bonding": "shortest distance across 2.10 Å (O–Zn, the film's atom first); contacts within 1.17 times their covalent radii and 0.7 Å of both atoms' shortest: O–Zn 1.5 per nm² at 2.10 Å, O–In 4.6 per nm² at 2.14–2.34 Å, Mo–Se 6.1 per nm² at 2.79–3.10 Å", "structure": {"cell_A": [[5.704, 0.0, 0.0], [0.0, 11.548, 0.0], [0.0, 0.0, 50.4]], "symbols": "Se Se Zn In In Se Se Se Se Zn In In Se Se Se Se Zn In In Se Se Se Se Zn In In Se Se Se Se Zn In In Se Se Se Se Zn In In Se Se Se Se Zn In In Se Se Se Se Zn In In Se Se O Mo O O Mo O O Mo O O Mo O O Mo O O Mo O O Mo O O Mo O O Mo O O Mo O O Mo O O Mo O O Mo O O Mo O O Mo O O Mo O O Mo O O Mo O O Mo O O Mo O O Mo O O Mo O O Mo O O Mo O O Mo O", "substrate_atoms": 56, "positions_from_the_learned_potential_A": [[4.33, 10.2, 7.42], [1.54, 7.04, 7.47], [2.51, 6.18, 9.38], [3.22, 11.06, 9.47], [0.02, 8.53, 8.78], [1.35, 4.26, 10.34], [4.47, 1.53, 10.46], [4.18, 7.36, 10.62], [1.33, 9.95, 10.71], [0.01, 0.02, 12.0], [5.69, 5.77, 11.99], [2.84, 2.9, 11.98], [4.2, 10.03, 13.21], [1.62, 7.29, 13.34], [1.23, 1.52, 13.49], [4.35, 4.26, 13.61], [2.85, 5.77, 14.84], [2.85, 0.0, 14.84], [5.7, 8.66, 14.84], [1.35, 4.26, 16.07], [4.48, 1.52, 16.19], [4.08, 7.29, 16.34], [1.5, 10.03, 16.46], [5.7, 0.0, 17.69], [5.7, 5.77, 17.69], [2.85, 2.89, 17.69], [4.2, 10.03, 18.92], [1.62, 7.29, 19.04], [1.23, 1.52, 19.19], [4.35, 4.26, 19.31], [2.85, 5.77, 20.54], [2.85, 0.0, 20.54], [5.7, 8.66, 20.54], [1.35, 4.26, 21.77], [4.48, 1.52, 21.89], [4.08, 7.29, 22.04], [1.5, 10.03, 22.17], [5.7, 0.0, 23.39], [5.7, 5.77, 23.39], [2.85, 2.89, 23.39], [4.2, 10.03, 24.62], [1.62, 7.29, 24.74], [1.23, 1.5, 24.9], [4.35, 4.27, 25.01], [2.88, 5.78, 26.28], [2.82, 11.52, 26.28], [5.7, 8.66, 26.19], [1.42, 4.24, 27.51], [4.4, 1.52, 27.61], [4.15, 7.34, 27.75], [1.46, 9.94, 27.87], [5.61, 11.5, 28.93], [0.15, 5.86, 29.04], [2.9, 2.87, 29.37], [1.58, 0.8, 30.49], [3.92, 4.99, 30.61], [5.69, 1.45, 42.98], [5.0, 0.35, 41.59], [3.36, 11.28, 40.71], [0.59, 11.25, 40.44], [2.11, 0.38, 39.21], [2.53, 10.28, 38.17], [0.82, 1.04, 37.96], [4.98, 0.37, 36.83], [3.44, 11.25, 35.71], [0.59, 11.22, 35.52], [2.14, 0.41, 34.45], [2.51, 10.3, 33.2], [0.69, 1.11, 33.22], [4.99, 0.44, 32.01], [4.53, 10.75, 30.56], [1.13, 3.76, 42.98], [0.44, 2.66, 41.59], [4.5, 2.04, 40.71], [1.73, 2.01, 40.44], [3.25, 2.69, 39.21], [3.67, 1.04, 38.17], [1.96, 3.35, 37.96], [0.41, 2.68, 36.83], [4.57, 2.0, 35.72], [1.71, 2.01, 35.55], [3.24, 2.62, 34.44], [3.66, 1.0, 33.26], [1.99, 3.32, 33.0], [0.3, 2.67, 32.04], [4.5, 2.02, 30.92], [2.27, 6.07, 42.98], [1.58, 4.97, 41.59], [5.64, 4.35, 40.71], [2.87, 4.32, 40.44], [4.39, 5.0, 39.21], [4.81, 3.35, 38.17], [3.1, 5.66, 37.96], [1.55, 4.99, 36.83], [0.01, 4.33, 35.73], [2.89, 4.3, 35.52], [4.44, 5.03, 34.47], [4.79, 3.36, 33.34], [3.03, 5.72, 33.23], [1.59, 5.05, 32.08], [1.04, 3.83, 30.65], [3.41, 8.38, 42.98], [2.72, 7.28, 41.59], [1.08, 6.66, 40.71], [4.01, 6.63, 40.44], [5.53, 7.31, 39.21], [0.25, 5.66, 38.17], [4.24, 7.96, 37.96], [2.69, 7.3, 36.83], [1.16, 6.63, 35.71], [4.02, 6.66, 35.54], [5.55, 7.29, 34.43], [0.25, 5.64, 33.26], [4.26, 7.98, 32.93], [2.62, 7.25, 31.99], [1.16, 6.53, 30.79], [4.55, 10.69, 42.98], [3.86, 9.59, 41.59], [2.22, 8.97, 40.71], [5.15, 8.94, 40.44], [0.97, 9.62, 39.21], [1.39, 7.97, 38.17], [5.38, 10.27, 37.96], [3.84, 9.61, 36.83], [2.29, 8.94, 35.7], [5.14, 8.94, 35.49], [0.98, 9.57, 34.43], [1.39, 7.96, 33.21], [5.45, 10.23, 32.96], [3.82, 9.66, 32.05], [3.08, 8.56, 30.68]], "relaxed_positions_A": [[4.33, 10.2, 7.42], [1.54, 7.04, 7.47], [2.51, 6.18, 9.38], [3.22, 11.06, 9.47], [0.02, 8.53, 8.78], [1.35, 4.26, 10.34], [4.47, 1.53, 10.46], [4.18, 7.36, 10.62], [1.33, 9.95, 10.71], [0.01, 0.02, 12.0], [5.69, 5.77, 11.99], [2.84, 2.9, 11.98], [4.2, 10.03, 13.21], [1.62, 7.29, 13.34], [1.23, 1.52, 13.49], [4.35, 4.26, 13.61], [2.85, 5.77, 14.84], [2.85, 0.0, 14.84], [5.7, 8.66, 14.84], [1.35, 4.26, 16.07], [4.48, 1.52, 16.19], [4.08, 7.29, 16.34], [1.5, 10.03, 16.46], [5.7, 0.0, 17.69], [5.7, 5.77, 17.69], [2.85, 2.89, 17.69], [4.2, 10.03, 18.92], [1.62, 7.29, 19.04], [1.23, 1.52, 19.19], [4.35, 4.26, 19.31], [2.85, 5.77, 20.54], [2.85, 0.0, 20.54], [5.7, 8.66, 20.54], [1.35, 4.26, 21.77], [4.48, 1.52, 21.89], [4.08, 7.29, 22.04], [1.5, 10.03, 22.17], [5.7, 0.0, 23.39], [5.7, 5.77, 23.39], [2.85, 2.89, 23.39], [4.2, 10.03, 24.62], [1.62, 7.29, 24.74], [1.23, 1.5, 24.91], [4.37, 4.25, 25.02], [2.9, 5.79, 26.26], [2.81, 11.51, 26.28], [5.7, 8.66, 26.2], [1.47, 4.23, 27.49], [4.39, 1.52, 27.64], [4.13, 7.35, 27.76], [1.47, 9.92, 27.89], [5.61, 11.47, 28.95], [0.14, 5.82, 28.99], [2.88, 2.87, 29.39], [1.54, 0.82, 30.52], [4.01, 4.97, 30.64], [5.58, 1.5, 42.96], [4.89, 0.41, 41.57], [3.24, 11.33, 40.69], [0.47, 11.3, 40.42], [1.99, 0.43, 39.19], [2.42, 10.33, 38.15], [0.7, 1.09, 37.94], [4.86, 0.42, 36.81], [3.3, 11.3, 35.7], [0.44, 11.3, 35.51], [1.99, 0.42, 34.43], [2.4, 10.33, 33.16], [0.53, 1.18, 33.18], [4.82, 0.49, 32.01], [4.49, 10.77, 30.59], [1.01, 3.81, 42.96], [0.32, 2.72, 41.57], [4.38, 2.1, 40.69], [1.62, 2.06, 40.42], [3.13, 2.74, 39.19], [3.56, 1.09, 38.15], [1.84, 3.4, 37.94], [0.3, 2.73, 36.81], [4.44, 2.06, 35.71], [1.59, 2.07, 35.51], [3.15, 2.72, 34.41], [3.51, 1.05, 33.26], [1.91, 3.37, 32.99], [0.22, 2.78, 31.99], [4.41, 2.05, 30.93], [2.16, 6.12, 42.96], [1.47, 5.03, 41.57], [5.53, 4.41, 40.69], [2.76, 4.37, 40.42], [4.27, 5.05, 39.19], [4.7, 3.4, 38.15], [2.98, 5.71, 37.94], [1.44, 5.04, 36.81], [-0.11, 4.38, 35.72], [2.74, 4.36, 35.51], [4.31, 5.06, 34.44], [4.72, 3.42, 33.32], [2.9, 5.78, 33.21], [1.48, 5.1, 32.07], [1.11, 3.8, 30.61], [3.3, 8.43, 42.96], [2.61, 7.34, 41.57], [0.96, 6.72, 40.69], [3.9, 6.68, 40.42], [5.41, 7.36, 39.19], [0.13, 5.71, 38.15], [4.12, 8.02, 37.94], [2.58, 7.35, 36.81], [1.03, 6.69, 35.7], [3.89, 6.71, 35.52], [5.44, 7.32, 34.41], [0.14, 5.7, 33.26], [4.18, 8.0, 32.92], [2.51, 7.32, 32.01], [1.18, 6.55, 30.71], [4.44, 10.74, 42.96], [3.75, 9.65, 41.57], [2.1, 9.02, 40.69], [5.04, 8.99, 40.42], [0.85, 9.67, 39.19], [1.27, 8.02, 38.15], [5.26, 10.33, 37.94], [3.72, 9.66, 36.81], [2.17, 9.0, 35.69], [5.02, 9.0, 35.46], [0.88, 9.68, 34.4], [1.26, 8.04, 33.21], [5.34, 10.3, 32.94], [3.71, 9.67, 32.03], [3.05, 8.58, 30.64]], "largest_force_eV_per_A": 0.069}, "notes_on_the_results": {"warnings": ["ZnIn₂Se₄'s bare levels, and so the dipole, are those of its partly filled plane, and may be far from a real surface's. So may the line-up, where the crystals hardly bond.", "The joined cell has rearranged, moving an atom of O in MoO₂ by 1.3 Å, and another search could end elsewhere."]}, "run_times": ["structure search with the learned potential PET-MAD and D3 (131 atoms): 299 s on 16 vCPUs (AMD EPYC).", "r²SCAN+rVV10 potentials and edges of a bulk crystal in our DFT code (7 atoms): 6 s on 16 vCPUs (AMD EPYC).", "HSE06 band edges of a bulk crystal in our DFT code (7 atoms): 12 s on 16 vCPUs (AMD EPYC).", "r²SCAN+rVV10 relaxation of a slab in our DFT code, 3 runs (56 to 131 atoms): 69 to 906 s each on 16 vCPUs (AMD EPYC, Intel Xeon).", "r²SCAN+rVV10 single point of a slab in our DFT code (131 atoms): 142 s on 60 vCPUs (Intel Xeon).", "r²SCAN+rVV10 single point of a slab in our DFT code, 2 runs (56 to 75 atoms): 92 to 134 s each on 16 vCPUs (Intel Xeon)."]}